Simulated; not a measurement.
{"material": "Ccce AuSn₄(110) on P-4m2 AlGaAs₂(100) [zincblende (110)]", "family": "metals on semiconductors and insulators", "design": {"substrate": "AlGaAs2", "film": "AuSn4", "fit": 1}, "method": "One abrupt interface between two stoichiometric slabs in vacuum, at 0 K, with the film strained to the substrate. Indices are on the axes of each space group's standard setting. Each crystal was relaxed beforehand in r²SCAN+rVV10 in VASP. The learned potential PET-MAD ranked its faces and endings, and with D3 chose the arrangement, and but for magnetic metals and some other magnets set the film's thinning and inner displacements and each slab's far face, which DFT holds as they are. r²SCAN+rVV10 in our DFT code (PAW, 480 eV, dipole correction) relaxed up to 6 Å on each side of the interface, and the same atoms of each slab alone, for up to three pairs of endings. The values are those of the pair with the highest work of separation less the cost of its two cuts, which is the potential's less what the bare slabs gain in DFT. Band edges are those of the unstrained bulk crystals in HSE06, plus any spin–orbit shift from r²SCAN in VASP, lined up by the atoms' potentials in each slab's middle, and followed to the interface along any field there.", "check_against_measurements": {"summary": "The barriers were compared with published measurements on 249 pairs, whatever face was measured and with a pair's two barriers related by its measured gap, and were 0.45 eV off for electrons and 0.53 for holes (root mean square), with the largest misses on wide gaps. Their differences between two substrates under one metal beat predicting none, though for electrons only narrowly without the gaps of over 5 eV, but those between two metals on one substrate didn't: they were 0.44 eV off against 0.38, though 70% of those measured at 0.2 eV or more had the right sign. The works were compared with those of 62 pairs, mostly from liquid drops on ceramics or glass and then raised by 28% (the median by which the solid metals' calculated surface energies exceed their liquids' measured surface tensions), and were 0.76 J/m² too high on average, most of all on nitrides, SiC and diamond, and their differences were worse than predicting none (1.04 against 0.54 J/m²). The dipole is unchecked. Where two metals' barriers were calculated to differ by 0.65 eV or more, the measured difference was typically a third of that, so a ranking of metals is the calculation's, and may not hold in real contacts. The 25 electron barriers that were calculated at 0.6 eV or less, with 1.5 eV or more for holes, were 0.5 eV too low on average. About a fifth of the library was added after this comparison: most of its magnets, ordered alloys and semimetals, every crystal of over 24 atoms, and those with Pr, Nd or a noble gas. Eleven electron barriers with those metals, seven of them Cr's, were then 0.77 eV off, or 0.43 without Cr on BN, which was 2.2 eV too low. Three more were stopped unfinished.", "properties": {"electron barrier": {"bar": "missed, with an error in a change of substrate of 0.63 eV, against a bar of 0.40 and 1.31 for predicting no change", "least_change_taken_as_resolved": "0.65 eV"}, "hole barrier": {"bar": "missed, with an error in a change of substrate of 0.80 eV, against a bar of 0.40 and 1.71 for predicting no change", "least_change_taken_as_resolved": "0.8 eV"}}, "failed": {"a barrier's change between two metals on one substrate": "an error of 0.44 eV, against a bar of 0.40 and 0.38 for predicting no change", "work of separation": "an error in a change of 1.04 J/m², against a bar of 0.45 and 0.54 for predicting no change"}}, "known_limit": "Against measurements of liquid metals on crystals with a gap, this method's works of separation did worse than predicting no change. They are those of ideal, clean faces, and can be many times the measured ones, above all on diamond, SiC and nitrides.", "warnings": ["Under this face, AlGaAs₂'s ordered cell has planes with unlike shares of Ga and Al, where a random alloy's are alike. So its bare levels and the values belong to this ordering and ending, and needn't be the alloy's.", "AlGaAs₂ is a small ordered cell, which stands for a crystal whose mixed atoms are usually disordered. Its gap and band edges may differ from a random one's by a few tenths of an eV.", "Nothing tests how far the two crystals would react in time, or whether this interface could be grown. Other faces, endings or oxygen contents can give very different values."], "caution": "Some of these results are doubtful; see the notes after them.", "substrate": {"formula": "AlGaAs2", "space_group": "P-4m2", "lattice_lengths_A": [3.996, 3.996, 5.672], "face": "(100)", "cells_in_the_ending": 1, "outer_planes_before_relaxing": "AlAs, GaAs at 2.0 Å", "on_the_relaxed_bare_face": "each element's outermost atom lies at a depth of 0.0 Å for As, 0.7 Å for Al and 2.1 Å for Ga", "hse06_gap_eV": 1.75, "r2scan_rvv10_gap_without_spin_orbit_coupling_eV": 1.46, "spin_orbit_coupling_included": true, "bare_ionisation_energy_eV": 5.41, "bare_electron_affinity_eV": 3.66}, "film": {"formula": "AuSn4", "space_group": "Ccce", "lattice_lengths_A": [6.533, 11.803, 6.516], "face": "(110)", "cells_in_the_ending": 1, "outer_planes_before_relaxing": "AuSn, Sn at 0.4 Å, Sn at 1.4 Å, Sn at 1.9 Å", "on_the_relaxed_bare_face": "each element's outermost atom lies at a depth of 0.0 Å for Sn and 0.5 Å for Au", "note": "The lattice lengths are the unstrained crystal's, and the bare levels the strained film's.", "bare_work_function_eV": 4.36}, "fit": "3 cells of AuSn₄(110) on 6 of AlGaAs₂(100), with [1-10] along [011], in 136.0 Å² and 219 atoms; the film is strained by +2.9% and +0.3% in the plane and −1.6% along its normal", "values": {"electron_barrier_eV": 1.07, "hole_barrier_eV": 0.68, "work_of_separation_J_per_m2": 0.9, "shortest_distance_across_A": 2.47, "interface_dipole_eV": -0.37}, "standard_errors": {"work_of_separation_J_per_m2": 0.02, "interface_dipole_eV": 0.03, "shortest_distance_across_A": 0.04}, "definitions": {"electron_barrier_eV": "The substrate's conduction edge less the Fermi level.", "hole_barrier_eV": "The Fermi level less the substrate's valence edge.", "work_of_separation_J_per_m2": "The energy to part the interface into two relaxed slabs, with the film still strained.", "shortest_distance_across_A": "The shortest distance between an atom of the substrate and one of the film.", "interface_dipole_eV": "How far joining raises the film's levels against the substrate's, from where a common vacuum level puts them.", "standard_errors": "Rough allowances for tied endings, a field in a slab, charge in r²SCAN's bands or a semimetal's gap on the k-mesh. They aren't statistical, and leave out the method's own error."}, "search": ["the learned potential PET-MAD, with D3's dispersion, relaxed 96 placings of 6 pairs of endings, and has a work of separation of 0.91 J/m² for this one", "AlGaAs₂ ends, before relaxing and in one cell of its face, in AlAs, GaAs at 2.0 Å", "AuSn₄ ends, before relaxing and in one cell of its face, in AuSn, Sn at 0.4 Å, Sn at 1.4 Å, Sn at 1.9 Å", "AlGaAs₂'s indices are on its ordered cell's axes, and its (100) is the (110) face of its parent zincblende"], "other_endings": ["in the same DFT with AuSn₄ ending in Sn, AuSn at 1.1 Å, Sn at 1.4 Å, Sn at 2.3 Å, which ranks 0.00 J/m² behind: electron barrier 1.07 eV, hole barrier 0.68 eV, dipole −0.42 eV and work of separation 0.86 J/m², with a bare work function of 4.31 eV for AuSn₄ and Au–Al nearest across (its joined cell's furthest atom, of Sn, moved 1.43 Å; less sure, for a rearranged joined cell)", "in the same DFT with AlGaAs₂ ending in GaAs, AlAs at 2.0 Å, which ranks 0.06 J/m² behind: electron barrier 1.12 eV, hole barrier 0.63 eV, dipole −0.53 eV and work of separation 0.84 J/m², with a bare ionisation energy of 5.52 eV for AlGaAs₂ and Au–As nearest across (its joined cell's furthest atom, of Sn, moved 2.13 Å; less sure, for a rearranged joined cell)", "another pair of endings ties with the first, in this ranking or in the potential's alone, so its values could have come first"], "bonding": "shortest distance across 2.47 Å (Au–Al, the film's atom first); contacts within 1.17 times their covalent radii and 0.7 Å of both atoms' shortest: Au–Al 1.5 per nm² at 2.47–2.53 Å, Au–As 0.7 per nm² at 2.55 Å, Sn–As 3.7 per nm² at 2.66–2.77 Å, Sn–Al 2.9 per nm² at 2.67–2.81 Å", "structure": {"cell_A": [[3.996, 5.672, 0.0], [-15.984, 11.344, 0.0], [0.0, 0.0, 50.4]], "symbols": "Ga As Al As Ga As Al As Ga As Al As Ga As Al As Ga As Al As Ga As Al As Ga As Al As Ga As Al As Ga As Al As Ga As Al As Ga As Al As Ga As Al As Ga As Al As Ga As Al As Ga As Al As Ga As Al As Ga As Al As Ga As Al As Ga As Al As Ga As Al As Ga As Al As Ga As Al As Ga As Al As Ga As Al As Ga As Al As Ga As Al As Ga As Al As Ga As Al As Ga As Al As Ga As Al As Ga As Al As Ga As Al As Ga As Al As Ga As Al As Ga As Al As Ga As Al As Sn Sn Sn Au Sn Sn Sn Sn Au Sn Sn Sn Sn Au Sn Sn Sn Sn Au Sn Sn Sn Sn Au Sn Sn Sn Sn Au Sn Sn Sn Sn Au Sn Sn Sn Sn Au Sn Sn Sn Sn Au Sn Sn Sn Sn Au Sn Sn Sn Sn Au Sn Sn Sn Sn Au Sn Sn Sn Sn Au Sn Sn Sn Sn Au Sn Sn Sn Sn Au Sn", "substrate_atoms": 144, "positions_from_the_learned_potential_A": [[-11.99, 10.93, 7.28], [-9.99, 15.43, 6.59], [-9.99, 14.19, 8.72], [-11.99, 12.78, 8.84], [-11.98, 11.33, 10.83], [-9.99, 15.56, 10.79], [-9.99, 14.18, 12.81], [-11.99, 12.76, 12.81], [-11.99, 11.34, 14.81], [-9.99, 15.59, 14.81], [-9.99, 14.18, 16.81], [-11.99, 12.76, 16.81], [-11.99, 11.34, 18.81], [-9.99, 15.59, 18.81], [-9.99, 14.18, 20.8], [-11.99, 12.76, 20.8], [-11.99, 11.34, 22.8], [-9.99, 15.59, 22.8], [-9.99, 14.16, 24.78], [-12.0, 12.77, 24.81], [-12.01, 11.33, 26.81], [-10.0, 15.59, 26.76], [-9.98, 14.03, 28.61], [-12.08, 12.8, 28.78], [-4.0, 10.93, 7.28], [-6.0, 9.75, 6.59], [-5.99, 8.52, 8.72], [-7.99, 7.1, 8.84], [-3.99, 11.33, 10.83], [-5.99, 9.89, 10.79], [-5.99, 8.51, 12.81], [-7.99, 7.09, 12.81], [-7.99, 5.67, 14.81], [-5.99, 9.92, 14.81], [-5.99, 8.51, 16.81], [-7.99, 7.09, 16.81], [-7.99, 5.67, 18.81], [-5.99, 9.92, 18.81], [-5.99, 8.51, 20.8], [-7.99, 7.09, 20.8], [-7.99, 5.67, 22.8], [-5.99, 9.92, 22.8], [-6.0, 8.49, 24.79], [-8.0, 7.09, 24.79], [-3.99, 11.29, 26.75], [-5.97, 9.86, 26.82], [-6.04, 8.5, 28.88], [-8.01, 7.06, 28.71], [-7.99, 10.93, 7.28], [-9.99, 9.75, 6.59], [-9.99, 8.52, 8.72], [-7.99, 12.78, 8.84], [-7.99, 11.33, 10.83], [-9.99, 9.89, 10.79], [-9.99, 8.51, 12.81], [-7.99, 12.76, 12.81], [-7.99, 11.34, 14.81], [-9.99, 9.92, 14.81], [-9.99, 8.51, 16.81], [-7.99, 12.76, 16.81], [-7.99, 11.34, 18.81], [-9.99, 9.92, 18.81], [-9.99, 8.51, 20.8], [-7.99, 12.76, 20.8], [-7.99, 11.34, 22.8], [-9.99, 9.92, 22.8], [-10.01, 8.5, 24.78], [-8.0, 12.75, 24.8], [-7.97, 11.25, 26.75], [-10.01, 9.91, 26.78], [-10.06, 8.44, 28.72], [-7.99, 12.64, 28.72], [-4.0, 5.25, 7.28], [-2.0, 9.75, 6.59], [-2.0, 8.52, 8.72], [-4.0, 7.1, 8.84], [-3.99, 5.65, 10.83], [-2.0, 9.89, 10.79], [-2.0, 8.51, 12.81], [-4.0, 7.09, 12.81], [-4.0, 5.67, 14.81], [-2.0, 9.92, 14.81], [-2.0, 8.51, 16.81], [-4.0, 7.09, 16.81], [-4.0, 5.67, 18.81], [-2.0, 9.92, 18.81], [-2.0, 8.51, 20.8], [-4.0, 7.09, 20.8], [-4.0, 5.67, 22.8], [-2.0, 9.92, 22.8], [-2.0, 8.52, 24.81], [-4.0, 7.1, 24.8], [-4.03, 5.68, 26.8], [-1.99, 9.89, 26.85], [-2.05, 8.53, 28.91], [-4.04, 7.07, 28.82], [-11.99, 16.6, 7.28], [1.99, 4.08, 6.59], [2.0, 2.85, 8.72], [-0.0, 1.43, 8.84], [-11.98, 17.0, 10.83], [2.0, 4.22, 10.79], [2.0, 2.84, 12.81], [-0.0, 1.42, 12.81], [0.0, 0.0, 14.81], [2.0, 4.25, 14.81], [2.0, 2.84, 16.81], [-0.0, 1.42, 16.81], [0.0, 0.0, 18.81], [2.0, 4.25, 18.81], [2.0, 2.84, 20.8], [-0.0, 1.42, 20.8], [0.0, 0.0, 22.8], [2.0, 4.25, 22.8], [1.99, 2.85, 24.82], [-0.0, 1.44, 24.81], [-11.98, 17.0, 26.78], [1.99, 4.28, 26.83], [1.91, 2.96, 28.9], [0.0, 1.4, 28.75], [-0.0, 5.25, 7.28], [-2.0, 4.08, 6.59], [-2.0, 2.85, 8.72], [-0.0, 7.1, 8.84], [0.0, 5.65, 10.83], [-2.0, 4.22, 10.79], [-2.0, 2.84, 12.81], [-0.0, 7.09, 12.81], [-0.0, 5.67, 14.81], [-2.0, 4.25, 14.81], [-2.0, 2.84, 16.81], [-0.0, 7.09, 16.81], [-0.0, 5.67, 18.81], [-2.0, 4.25, 18.81], [-2.0, 2.84, 20.8], [-0.0, 7.09, 20.8], [-0.0, 5.67, 22.8], [-2.0, 4.25, 22.8], [-1.98, 2.87, 24.8], [0.02, 7.14, 24.77], [0.06, 5.75, 26.77], [-1.96, 4.38, 26.74], [-1.94, 2.9, 28.64], [0.02, 7.22, 28.73], [-11.17, 15.95, 43.81], [-13.08, 13.45, 43.19], [-10.73, 11.72, 42.29], [2.64, 4.79, 41.99], [-12.78, 9.39, 42.1], [-14.93, 11.81, 41.16], [-12.07, 14.02, 40.39], [-9.29, 12.64, 39.51], [-13.82, 9.82, 39.4], [-10.97, 10.08, 39.33], [-13.31, 12.38, 38.25], [-12.13, 16.02, 37.68], [-9.15, 14.55, 36.74], [0.4, 1.62, 36.56], [-10.92, 12.02, 36.39], [-13.28, 14.29, 35.5], [-14.4, 11.0, 34.76], [-11.38, 9.64, 33.96], [-12.02, 12.42, 33.83], [-9.19, 12.85, 33.63], [-12.02, 15.02, 32.58], [-15.14, 12.51, 31.4], [-12.23, 11.61, 31.21], [1.52, 3.9, 31.2], [-9.51, 14.68, 31.13], [-5.84, 12.16, 43.81], [-7.76, 9.67, 43.19], [-5.41, 7.94, 42.29], [-8.01, 12.35, 41.99], [-7.45, 5.61, 42.1], [-9.6, 8.03, 41.16], [-6.74, 10.24, 40.39], [-3.96, 8.86, 39.51], [-8.49, 6.04, 39.4], [-5.64, 6.3, 39.33], [-7.98, 8.6, 38.25], [-6.8, 12.24, 37.68], [-3.82, 10.77, 36.74], [-10.25, 9.19, 36.56], [-5.59, 8.24, 36.39], [-7.96, 10.61, 35.36], [-8.74, 7.37, 35.0], [-5.84, 6.07, 33.25], [-6.55, 8.74, 33.83], [-3.78, 9.15, 33.84], [-9.93, 7.15, 32.38], [-9.86, 9.8, 31.06], [-6.53, 9.75, 31.32], [-8.27, 12.0, 31.2], [-7.85, 5.67, 30.96], [-0.51, 8.38, 43.81], [-2.43, 5.89, 43.19], [-0.08, 4.16, 42.29], [-2.68, 8.57, 41.99], [-2.12, 1.83, 42.1], [-4.27, 4.25, 41.16], [-1.42, 6.46, 40.39], [1.37, 5.08, 39.51], [-3.16, 2.26, 39.4], [-0.32, 2.52, 39.33], [-2.65, 4.82, 38.25], [-1.48, 8.45, 37.68], [1.51, 6.98, 36.74], [-4.92, 5.4, 36.56], [-0.27, 4.46, 36.39], [-2.68, 6.78, 35.41], [-3.8, 3.48, 34.82], [-0.82, 1.89, 33.95], [-1.48, 4.69, 33.83], [1.38, 5.09, 33.83], [-0.93, 7.35, 32.71], [-3.53, 6.09, 31.31], [-1.37, 3.98, 31.13], [-2.62, 8.98, 31.29], [1.37, 6.64, 30.99]], "relaxed_positions_A": [[-11.99, 10.93, 7.28], [-9.99, 15.43, 6.59], [-9.99, 14.19, 8.72], [-11.99, 12.78, 8.84], [-11.98, 11.33, 10.83], [-9.99, 15.56, 10.79], [-9.99, 14.18, 12.81], [-11.99, 12.76, 12.81], [-11.99, 11.34, 14.81], [-9.99, 15.59, 14.81], [-9.99, 14.18, 16.81], [-11.99, 12.76, 16.81], [-11.99, 11.34, 18.81], [-9.99, 15.59, 18.81], [-9.99, 14.18, 20.8], [-11.99, 12.76, 20.8], [-11.99, 11.34, 22.8], [-9.99, 15.59, 22.8], [-9.99, 14.16, 24.78], [-12.0, 12.76, 24.81], [-12.0, 11.32, 26.81], [-10.0, 15.59, 26.75], [-9.96, 14.06, 28.63], [-12.05, 12.79, 28.78], [-4.0, 10.93, 7.28], [-6.0, 9.75, 6.59], [-5.99, 8.52, 8.72], [-7.99, 7.1, 8.84], [-3.99, 11.33, 10.83], [-5.99, 9.89, 10.79], [-5.99, 8.51, 12.81], [-7.99, 7.09, 12.81], [-7.99, 5.67, 14.81], [-5.99, 9.92, 14.81], [-5.99, 8.51, 16.81], [-7.99, 7.09, 16.81], [-7.99, 5.67, 18.81], [-5.99, 9.92, 18.81], [-5.99, 8.51, 20.8], [-7.99, 7.09, 20.8], [-7.99, 5.67, 22.8], [-5.99, 9.92, 22.8], [-5.99, 8.49, 24.8], [-8.0, 7.08, 24.79], [-4.0, 11.28, 26.74], [-5.98, 9.84, 26.84], [-6.05, 8.48, 28.91], [-8.02, 7.04, 28.7], [-7.99, 10.93, 7.28], [-9.99, 9.75, 6.59], [-9.99, 8.52, 8.72], [-7.99, 12.78, 8.84], [-7.99, 11.33, 10.83], [-9.99, 9.89, 10.79], [-9.99, 8.51, 12.81], [-7.99, 12.76, 12.81], [-7.99, 11.34, 14.81], [-9.99, 9.92, 14.81], [-9.99, 8.51, 16.81], [-7.99, 12.76, 16.81], [-7.99, 11.34, 18.81], [-9.99, 9.92, 18.81], [-9.99, 8.51, 20.8], [-7.99, 12.76, 20.8], [-7.99, 11.34, 22.8], [-9.99, 9.92, 22.8], [-10.0, 8.49, 24.79], [-7.99, 12.74, 24.8], [-7.96, 11.26, 26.75], [-10.0, 9.91, 26.77], [-10.03, 8.46, 28.74], [-7.98, 12.68, 28.7], [-4.0, 5.25, 7.28], [-2.0, 9.75, 6.59], [-2.0, 8.52, 8.72], [-4.0, 7.1, 8.84], [-3.99, 5.65, 10.83], [-2.0, 9.89, 10.79], [-2.0, 8.51, 12.81], [-4.0, 7.09, 12.81], [-4.0, 5.67, 14.81], [-2.0, 9.92, 14.81], [-2.0, 8.51, 16.81], [-4.0, 7.09, 16.81], [-4.0, 5.67, 18.81], [-2.0, 9.92, 18.81], [-2.0, 8.51, 20.8], [-4.0, 7.09, 20.8], [-4.0, 5.67, 22.8], [-2.0, 9.92, 22.8], [-1.99, 8.51, 24.82], [-3.99, 7.09, 24.8], [-4.02, 5.69, 26.81], [-1.99, 9.9, 26.85], [-2.02, 8.57, 28.92], [-4.02, 7.1, 28.83], [-11.99, 16.6, 7.28], [1.99, 4.08, 6.59], [2.0, 2.85, 8.72], [-0.0, 1.43, 8.84], [-11.98, 17.0, 10.83], [2.0, 4.22, 10.79], [2.0, 2.84, 12.81], [0.0, 1.42, 12.81], [0.0, 0.0, 14.81], [2.0, 4.25, 14.81], [2.0, 2.84, 16.81], [0.0, 1.42, 16.81], [0.0, 0.0, 18.81], [2.0, 4.25, 18.81], [2.0, 2.84, 20.8], [0.0, 1.42, 20.8], [0.0, 0.0, 22.8], [2.0, 4.25, 22.8], [2.0, 2.85, 24.83], [0.0, 1.43, 24.8], [-11.98, 17.0, 26.76], [2.0, 4.28, 26.83], [1.95, 2.94, 28.9], [0.04, 1.43, 28.71], [-0.0, 5.25, 7.28], [-2.0, 4.08, 6.59], [-2.0, 2.85, 8.72], [-0.0, 7.1, 8.84], [0.0, 5.65, 10.83], [-2.0, 4.22, 10.79], [-2.0, 2.84, 12.81], [0.0, 7.09, 12.81], [0.0, 5.67, 14.81], [-2.0, 4.25, 14.81], [-2.0, 2.84, 16.81], [0.0, 7.09, 16.81], [0.0, 5.67, 18.81], [-2.0, 4.25, 18.81], [-2.0, 2.84, 20.8], [0.0, 7.09, 20.8], [0.0, 5.67, 22.8], [-2.0, 4.25, 22.8], [-1.97, 2.88, 24.81], [0.03, 7.14, 24.77], [0.07, 5.77, 26.77], [-1.95, 4.39, 26.75], [-1.9, 2.92, 28.66], [0.05, 7.27, 28.7], [-11.17, 15.93, 43.92], [-13.09, 13.44, 43.3], [-10.74, 11.7, 42.4], [2.64, 4.78, 42.1], [-12.78, 9.38, 42.21], [-14.94, 11.8, 41.27], [-12.08, 14.0, 40.5], [-9.3, 12.63, 39.62], [-13.83, 9.8, 39.51], [-10.98, 10.07, 39.44], [-13.31, 12.37, 38.35], [-12.14, 16.0, 37.79], [-9.15, 14.53, 36.85], [0.4, 1.61, 36.67], [-10.93, 12.01, 36.5], [-13.28, 14.23, 35.58], [-14.44, 10.92, 34.89], [-11.36, 9.63, 34.02], [-12.02, 12.38, 33.92], [-9.13, 12.79, 33.63], [-12.04, 14.98, 32.67], [-15.21, 12.51, 31.37], [-12.27, 11.62, 31.24], [1.53, 3.87, 31.21], [-9.56, 14.68, 31.19], [-5.85, 12.15, 43.92], [-7.76, 9.66, 43.3], [-5.41, 7.92, 42.4], [-8.02, 12.34, 42.1], [-7.45, 5.6, 42.21], [-9.61, 8.02, 41.27], [-6.75, 10.22, 40.5], [-3.97, 8.85, 39.62], [-8.5, 6.02, 39.51], [-5.65, 6.28, 39.44], [-7.98, 8.59, 38.35], [-6.81, 12.22, 37.79], [-3.83, 10.75, 36.85], [-10.26, 9.17, 36.67], [-5.6, 8.23, 36.5], [-7.99, 10.6, 35.4], [-8.74, 7.34, 35.07], [-5.99, 6.06, 33.2], [-6.53, 8.76, 33.91], [-3.77, 9.07, 33.82], [-9.92, 7.24, 32.42], [-9.82, 9.87, 31.05], [-6.57, 9.73, 31.34], [-8.21, 12.05, 31.16], [-7.94, 5.58, 30.92], [-0.52, 8.37, 43.92], [-2.43, 5.88, 43.3], [-0.09, 4.14, 42.4], [-2.69, 8.56, 42.1], [-2.13, 1.82, 42.21], [-4.28, 4.23, 41.27], [-1.42, 6.44, 40.5], [1.36, 5.07, 39.62], [-3.17, 2.24, 39.51], [-0.32, 2.5, 39.44], [-2.66, 4.81, 38.35], [-1.48, 8.44, 37.79], [1.5, 6.97, 36.85], [-4.93, 5.39, 36.67], [-0.27, 4.45, 36.5], [-2.7, 6.76, 35.44], [-3.83, 3.43, 34.96], [-0.78, 1.87, 33.99], [-1.48, 4.65, 33.92], [1.43, 5.01, 33.91], [-0.95, 7.32, 32.79], [-3.6, 6.1, 31.32], [-1.39, 4.02, 31.19], [-2.51, 9.0, 31.31], [1.27, 6.59, 31.01]], "largest_force_eV_per_A": 0.051}, "notes_on_the_results": {"warnings": ["The joined cell has rearranged, moving an atom of Sn in AuSn₄ by 2.1 Å, and another search could end elsewhere."]}, "run_times": ["structure search with the learned potential PET-MAD and D3 (219 atoms): 911 s on 16 vCPUs (AMD EPYC).", "r²SCAN+rVV10 potentials and edges of a bulk crystal in our DFT code (4 atoms): 7 s on 16 vCPUs (Intel Xeon).", "HSE06 band edges of a bulk crystal in our DFT code (4 atoms): 9 s on 16 vCPUs (AMD EPYC).", "r²SCAN+rVV10 relaxation of a slab in our DFT code, 7 runs (75 to 219 atoms): 158 to 3,909 s each on 16 vCPUs (Intel Xeon).", "r²SCAN+rVV10 single point of a slab in our DFT code, 3 runs (219 atoms): 339 to 801 s each on 60 vCPUs (AMD EPYC, Intel Xeon).", "r²SCAN+rVV10 single point of a slab in our DFT code, 4 runs (75 to 144 atoms): 153 to 392 s each on 16 vCPUs (Intel Xeon)."]}